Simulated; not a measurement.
{"series": "Whole layers on Ti(0001)", "what_changes": "the metal", "about": "These values are gathered from the members' own records, and the series may have further members that aren't given here. A pair of members is compared in the methods that have both. The methods disagree on it if two put it in opposite orders, each by more than any stated margin, and it's otherwise too close to tell if one is within that margin. Signs are counted likewise. A percentage is null where the mean size is within the margin. Agreement between methods doesn't show that they're right.", "quantities": [{"quantity": "layer 1's energy per atom over the bulk metal, in eV", "methods_and_checks": ["Slab DFT in our DFT code, on pseudomorphic layers in the face's smallest cell, whose stacking r²SCAN+rVV10 chose and each method relaxed (VASP's values are single points). A negative first layer wets. This method missed our own mark against measurements. In r²SCAN+rVV10 the first layer's sign gave the observed growth in 29 of 35 pairs, and wrongly said 'wets' in 1 and 'does not wet' in 5, while guessing that metals alone are wetted gets 29. Most of the latter misses are cobalt's. Real growth needn't be in equilibrium, and no nitride or carbide was among those pairs. On twelve of their own faces, metals' layers, which should be zero, were within 0.04 eV of it (about 1% of their cohesive energies). The smallest cell can hold a layer that isn't stable. "], "members": [{"member": "Ag", "note": "Its own record lists doubts.", "r²SCAN+rVV10": -0.36, "PBEsol": -0.49, "rev-vdW-DF2": -0.48, "RPBE": -0.52}, {"member": "Al", "note": "Its own record lists doubts.", "r²SCAN+rVV10": -0.77, "PBEsol": -0.79, "rev-vdW-DF2": -0.79, "RPBE": -0.71}, {"member": "Au", "note": "Its own record lists doubts.", "r²SCAN+rVV10": -0.81, "PBEsol": -0.89, "rev-vdW-DF2": -0.88, "RPBE": -0.94}, {"member": "Co", "note": "Its own record lists doubts.", "r²SCAN+rVV10": 0.15, "PBEsol": 0.12, "rev-vdW-DF2": 0.04, "RPBE": 0.01}, {"member": "Cu", "note": "Its own record lists doubts.", "r²SCAN+rVV10": -0.05, "PBEsol": -0.15, "rev-vdW-DF2": -0.24, "RPBE": -0.28}, {"member": "Fe", "note": "Its own record lists doubts.", "r²SCAN+rVV10": 0.41, "PBEsol": 0.27, "rev-vdW-DF2": 0.23, "RPBE": 0.22}, {"member": "Hf", "note": "Its own record lists doubts.", "r²SCAN+rVV10": 0.26, "PBEsol": 0.14, "rev-vdW-DF2": 0.15, "RPBE": 0.18}, {"member": "Ir", "note": "Its own record lists doubts.", "r²SCAN+rVV10": -0.83, "PBEsol": -0.83, "rev-vdW-DF2": -0.9, "RPBE": -0.92}, {"member": "Mg", "note": "Its own record lists doubts.", "r²SCAN+rVV10": -0.32, "PBEsol": -0.35, "rev-vdW-DF2": -0.36, "RPBE": -0.3}, {"member": "Mo", "note": "Its own record lists doubts.", "r²SCAN+rVV10": 0.6, "PBEsol": 0.46, "rev-vdW-DF2": 0.43, "RPBE": 0.44}, {"member": "Nb", "note": "Its own record lists doubts.", "r²SCAN+rVV10": 0.33, "PBEsol": 0.23, "rev-vdW-DF2": 0.23, "RPBE": 0.24}, {"member": "Ni", "note": "Its own record lists doubts.", "r²SCAN+rVV10": -0.13, "PBEsol": -0.31, "rev-vdW-DF2": -0.4, "RPBE": -0.41}, {"member": "Os", "note": "Its own record lists doubts.", "r²SCAN+rVV10": 0.05, "PBEsol": 0.02, "rev-vdW-DF2": -0.05, "RPBE": -0.07}, {"member": "Pd", "note": "Its own record lists doubts.", "r²SCAN+rVV10": -1.18, "PBEsol": -1.23, "rev-vdW-DF2": -1.25, "RPBE": -1.29}, {"member": "Pt", "note": "Its own record lists doubts.", "r²SCAN+rVV10": -1.42, "PBEsol": -1.42, "rev-vdW-DF2": -1.45, "RPBE": -1.5}, {"member": "Re", "note": "Its own record lists doubts.", "r²SCAN+rVV10": 0.39, "PBEsol": 0.3, "rev-vdW-DF2": 0.25, "RPBE": 0.27}, {"member": "Rh", "note": "Its own record lists doubts.", "r²SCAN+rVV10": -0.99, "PBEsol": -0.97, "rev-vdW-DF2": -1.02, "RPBE": -1.08}, {"member": "Ru", "note": "Its own record lists doubts.", "r²SCAN+rVV10": -0.35, "PBEsol": -0.33, "rev-vdW-DF2": -0.37, "RPBE": -0.45}, {"member": "Ta", "note": "Its own record lists doubts.", "r²SCAN+rVV10": 0.5, "PBEsol": 0.35, "rev-vdW-DF2": 0.33, "RPBE": 0.36}, {"member": "V", "note": "Its own record lists doubts.", "r²SCAN+rVV10": 0.33, "PBEsol": 0.6, "rev-vdW-DF2": 0.56, "RPBE": 0.44}, {"member": "W", "note": "Its own record lists doubts.", "r²SCAN+rVV10": 0.9, "PBEsol": 0.68, "rev-vdW-DF2": 0.64, "RPBE": 0.7}, {"member": "Zr", "note": "Its own record lists doubts.", "r²SCAN+rVV10": 0.17, "PBEsol": 0.06, "rev-vdW-DF2": 0.09, "RPBE": 0.13}], "agreement": {"margin": 0.04, "PBEsol against r²SCAN+rVV10": {"on_each_member's_sign": {"agree": 21, "disagree": 0, "too_close_to_tell": 1}, "on_each_pair's_order": {"agree": 213, "disagree": 4, "too_close_to_tell": 14}, "mean_difference": -0.0641, "mean_absolute_difference_as_percent_of_the_mean_size": 18.0, "mean_absolute_difference_in_changes_between_members_as_percent_of_their_mean_size": 14.3}, "rev-vdW-DF2 against r²SCAN+rVV10": {"on_each_member's_sign": {"agree": 20, "disagree": 1, "too_close_to_tell": 1}, "on_each_pair's_order": {"agree": 215, "disagree": 4, "too_close_to_tell": 12}, "mean_difference": -0.0964, "mean_absolute_difference_as_percent_of_the_mean_size": 22.8, "mean_absolute_difference_in_changes_between_members_as_percent_of_their_mean_size": 14.7}, "RPBE against r²SCAN+rVV10": {"on_each_member's_sign": {"agree": 20, "disagree": 1, "too_close_to_tell": 1}, "on_each_pair's_order": {"agree": 213, "disagree": 4, "too_close_to_tell": 14}, "mean_difference": -0.107, "mean_absolute_difference_as_percent_of_the_mean_size": 24.2, "mean_absolute_difference_in_changes_between_members_as_percent_of_their_mean_size": 13.5}}}, {"quantity": "layer 2's energy per atom over the bulk metal, in eV", "methods_and_checks": ["Slab DFT in our DFT code, on pseudomorphic layers in the face's smallest cell, whose stacking r²SCAN+rVV10 chose and each method relaxed (VASP's values are single points). A negative first layer wets. This method missed our own mark against measurements. In r²SCAN+rVV10 the first layer's sign gave the observed growth in 29 of 35 pairs, and wrongly said 'wets' in 1 and 'does not wet' in 5, while guessing that metals alone are wetted gets 29. Most of the latter misses are cobalt's. Real growth needn't be in equilibrium, and no nitride or carbide was among those pairs. On twelve of their own faces, metals' layers, which should be zero, were within 0.04 eV of it (about 1% of their cohesive energies). The smallest cell can hold a layer that isn't stable. "], "members": [{"member": "Ag", "note": "Its own record lists doubts.", "r²SCAN+rVV10": -0.03, "PBEsol": -0.03, "rev-vdW-DF2": -0.04, "RPBE": -0.04}, {"member": "Al", "note": "Its own record lists doubts.", "r²SCAN+rVV10": -0.01, "PBEsol": -0.03, "rev-vdW-DF2": -0.05, "RPBE": -0.04}, {"member": "Au", "note": "Its own record lists doubts.", "r²SCAN+rVV10": -0.07, "PBEsol": -0.08, "rev-vdW-DF2": -0.1, "RPBE": -0.09}, {"member": "Co", "note": "Its own record lists doubts.", "r²SCAN+rVV10": 0.58, "PBEsol": 0.8, "rev-vdW-DF2": 0.73, "RPBE": 0.66}, {"member": "Cu", "note": "Its own record lists doubts.", "r²SCAN+rVV10": 0.42, "PBEsol": 0.37, "rev-vdW-DF2": 0.31, "RPBE": 0.29}, {"member": "Fe", "note": "Its own record lists doubts.", "r²SCAN+rVV10": 0.29, "PBEsol": 0.54, "rev-vdW-DF2": 0.43, "RPBE": 0.31}, {"member": "Hf", "note": "Its own record lists doubts.", "r²SCAN+rVV10": 0.26, "PBEsol": 0.26, "rev-vdW-DF2": 0.26, "RPBE": 0.26}, {"member": "Ir", "note": "Its own record lists doubts.", "r²SCAN+rVV10": 1.11, "PBEsol": 1.0, "rev-vdW-DF2": 0.96, "RPBE": 1.01}, {"member": "Mg", "note": "Its own record lists doubts.", "r²SCAN+rVV10": -0.02, "PBEsol": 0.0, "rev-vdW-DF2": -0.01, "RPBE": -0.02}, {"member": "Mo", "note": "Its own record lists doubts.", "r²SCAN+rVV10": 0.19, "PBEsol": 0.2, "rev-vdW-DF2": 0.22, "RPBE": 0.16}, {"member": "Nb", "note": "Its own record lists doubts.", "r²SCAN+rVV10": 0.1, "PBEsol": 0.11, "rev-vdW-DF2": 0.12, "RPBE": 0.09}, {"member": "Ni", "note": "Its own record lists doubts.", "r²SCAN+rVV10": 0.76, "PBEsol": 0.87, "rev-vdW-DF2": 0.79, "RPBE": 0.75}, {"member": "Os", "note": "Its own record lists doubts.", "r²SCAN+rVV10": 1.08, "PBEsol": 0.92, "rev-vdW-DF2": 0.89, "RPBE": 0.98}, {"member": "Pd", "note": "Its own record lists doubts.", "r²SCAN+rVV10": 0.36, "PBEsol": 0.33, "rev-vdW-DF2": 0.29, "RPBE": 0.28}, {"member": "Pt", "note": "Its own record lists doubts.", "r²SCAN+rVV10": 0.46, "PBEsol": 0.41, "rev-vdW-DF2": 0.36, "RPBE": 0.39}, {"member": "Re", "note": "Its own record lists doubts.", "r²SCAN+rVV10": 0.32, "PBEsol": 0.26, "rev-vdW-DF2": 0.26, "RPBE": 0.31}, {"member": "Rh", "note": "Its own record lists doubts.", "r²SCAN+rVV10": 0.85, "PBEsol": 0.91, "rev-vdW-DF2": 0.84, "RPBE": 0.82}, {"member": "Ru", "note": "Its own record lists doubts.", "r²SCAN+rVV10": 1.07, "PBEsol": 0.95, "rev-vdW-DF2": 0.91, "RPBE": 0.96}, {"member": "Ta", "note": "Its own record lists doubts.", "r²SCAN+rVV10": 0.07, "PBEsol": 0.08, "rev-vdW-DF2": 0.08, "RPBE": 0.06}, {"member": "V", "note": "Its own record lists doubts.", "r²SCAN+rVV10": 0.14, "PBEsol": -0.1, "rev-vdW-DF2": -0.08, "RPBE": 0.06}, {"member": "W", "note": "Its own record lists doubts.", "r²SCAN+rVV10": 0.29, "PBEsol": 0.3, "rev-vdW-DF2": 0.31, "RPBE": 0.25}, {"member": "Zr", "note": "Its own record lists doubts.", "r²SCAN+rVV10": 0.19, "PBEsol": 0.13, "rev-vdW-DF2": 0.15, "RPBE": 0.15}], "agreement": {"margin": 0.04, "PBEsol against r²SCAN+rVV10": {"on_each_member's_sign": {"agree": 18, "disagree": 1, "too_close_to_tell": 3}, "on_each_pair's_order": {"agree": 199, "disagree": 7, "too_close_to_tell": 25}, "mean_difference": -0.00955, "mean_absolute_difference_as_percent_of_the_mean_size": 18.6, "mean_absolute_difference_in_changes_between_members_as_percent_of_their_mean_size": 27.8}, "rev-vdW-DF2 against r²SCAN+rVV10": {"on_each_member's_sign": {"agree": 18, "disagree": 1, "too_close_to_tell": 3}, "on_each_pair's_order": {"agree": 198, "disagree": 5, "too_close_to_tell": 28}, "mean_difference": -0.0355, "mean_absolute_difference_as_percent_of_the_mean_size": 18.5, "mean_absolute_difference_in_changes_between_members_as_percent_of_their_mean_size": 25.2}, "RPBE against r²SCAN+rVV10": {"on_each_member's_sign": {"agree": 19, "disagree": 0, "too_close_to_tell": 3}, "on_each_pair's_order": {"agree": 205, "disagree": 0, "too_close_to_tell": 26}, "mean_difference": -0.0368, "mean_absolute_difference_as_percent_of_the_mean_size": 11.6, "mean_absolute_difference_in_changes_between_members_as_percent_of_their_mean_size": 13.1}}}, {"quantity": "the first layer buried under the substrate's top one, over lying on it, in eV per atom", "methods_and_checks": ["Slab DFT in our DFT code, on pseudomorphic layers in the face's smallest cell, whose stacking r²SCAN+rVV10 chose and each method relaxed (VASP's values are single points). A negative first layer wets. This method missed our own mark against measurements. In r²SCAN+rVV10 the first layer's sign gave the observed growth in 29 of 35 pairs, and wrongly said 'wets' in 1 and 'does not wet' in 5, while guessing that metals alone are wetted gets 29. Most of the latter misses are cobalt's. Real growth needn't be in equilibrium, and no nitride or carbide was among those pairs. On twelve of their own faces, metals' layers, which should be zero, were within 0.04 eV of it (about 1% of their cohesive energies). The smallest cell can hold a layer that isn't stable. "], "members": [{"member": "Ag", "note": "Its own record lists doubts.", "r²SCAN+rVV10": 0.86, "PBEsol": 0.84, "rev-vdW-DF2": 0.85, "RPBE": 0.93}, {"member": "Al", "note": "Its own record lists doubts.", "r²SCAN+rVV10": 0.29, "PBEsol": 0.31, "rev-vdW-DF2": 0.32, "RPBE": 0.25}, {"member": "Au", "note": "Its own record lists doubts.", "r²SCAN+rVV10": 0.6, "PBEsol": 0.62, "rev-vdW-DF2": 0.64, "RPBE": 0.73}, {"member": "Co", "note": "Its own record lists doubts.", "r²SCAN+rVV10": 0.01, "PBEsol": -0.29, "rev-vdW-DF2": -0.25, "RPBE": -0.1}, {"member": "Cu", "note": "Its own record lists doubts.", "r²SCAN+rVV10": 0.56, "PBEsol": 0.55, "rev-vdW-DF2": 0.58, "RPBE": 0.63}, {"member": "Fe", "note": "Its own record lists doubts.", "r²SCAN+rVV10": -0.1, "PBEsol": -0.27, "rev-vdW-DF2": -0.24, "RPBE": -0.12}, {"member": "Hf", "note": "Its own record lists doubts.", "r²SCAN+rVV10": 0.04, "PBEsol": 0.16, "rev-vdW-DF2": 0.16, "RPBE": 0.1}, {"member": "Ir", "note": "Its own record lists doubts.", "r²SCAN+rVV10": -0.09, "PBEsol": -0.01, "rev-vdW-DF2": 0.01, "RPBE": 0.06}, {"member": "Mg", "note": "Its own record lists doubts.", "r²SCAN+rVV10": 0.81, "PBEsol": 0.82, "rev-vdW-DF2": 0.81, "RPBE": 0.72}, {"member": "Mo", "note": "Its own record lists doubts.", "r²SCAN+rVV10": -0.59, "PBEsol": -0.48, "rev-vdW-DF2": -0.45, "RPBE": -0.44}, {"member": "Nb", "note": "Its own record lists doubts.", "r²SCAN+rVV10": -0.15, "PBEsol": -0.07, "rev-vdW-DF2": -0.07, "RPBE": -0.08}, {"member": "Ni", "note": "Its own record lists doubts.", "r²SCAN+rVV10": 0.14, "PBEsol": 0.21, "rev-vdW-DF2": 0.25, "RPBE": 0.29}, {"member": "Os", "note": "Its own record lists doubts.", "r²SCAN+rVV10": -0.42, "PBEsol": -0.39, "rev-vdW-DF2": -0.37, "RPBE": -0.27}, {"member": "Pd", "note": "Its own record lists doubts.", "r²SCAN+rVV10": 0.52, "PBEsol": 0.54, "rev-vdW-DF2": 0.55, "RPBE": 0.63}, {"member": "Pt", "note": "Its own record lists doubts.", "r²SCAN+rVV10": 0.28, "PBEsol": 0.34, "rev-vdW-DF2": 0.36, "RPBE": 0.42}, {"member": "Re", "note": "Its own record lists doubts.", "r²SCAN+rVV10": -0.71, "PBEsol": -0.63, "rev-vdW-DF2": -0.6, "RPBE": -0.54}, {"member": "Rh", "note": "Its own record lists doubts.", "r²SCAN+rVV10": 0.08, "PBEsol": 0.12, "rev-vdW-DF2": 0.13, "RPBE": 0.2}, {"member": "Ru", "note": "Its own record lists doubts.", "r²SCAN+rVV10": -0.22, "PBEsol": -0.22, "rev-vdW-DF2": -0.2, "RPBE": -0.09, "r²SCAN+rVV10 in VASP": -0.22}, {"member": "Ta", "note": "Its own record lists doubts.", "r²SCAN+rVV10": -0.29, "PBEsol": -0.17, "rev-vdW-DF2": -0.15, "RPBE": -0.18}, {"member": "V", "note": "Its own record lists doubts.", "r²SCAN+rVV10": -0.01, "PBEsol": -0.31, "rev-vdW-DF2": -0.28, "RPBE": -0.07}, {"member": "W", "note": "Its own record lists doubts.", "r²SCAN+rVV10": -0.6, "PBEsol": -0.47, "rev-vdW-DF2": -0.44, "RPBE": -0.45}, {"member": "Zr", "note": "Its own record lists doubts.", "r²SCAN+rVV10": 0.21, "PBEsol": 0.28, "rev-vdW-DF2": 0.26, "RPBE": 0.2}], "agreement": {"margin": 0.04, "PBEsol against r²SCAN+rVV10": {"on_each_member's_sign": {"agree": 18, "disagree": 0, "too_close_to_tell": 4}, "on_each_pair's_order": {"agree": 207, "disagree": 12, "too_close_to_tell": 12}, "mean_difference": 0.0118, "mean_absolute_difference_as_percent_of_the_mean_size": 24.5, "mean_absolute_difference_in_changes_between_members_as_percent_of_their_mean_size": 23.1}, "rev-vdW-DF2 against r²SCAN+rVV10": {"on_each_member's_sign": {"agree": 18, "disagree": 0, "too_close_to_tell": 4}, "on_each_pair's_order": {"agree": 207, "disagree": 11, "too_close_to_tell": 13}, "mean_difference": 0.0295, "mean_absolute_difference_as_percent_of_the_mean_size": 26.5, "mean_absolute_difference_in_changes_between_members_as_percent_of_their_mean_size": 22.9}, "RPBE against r²SCAN+rVV10": {"on_each_member's_sign": {"agree": 18, "disagree": 1, "too_close_to_tell": 3}, "on_each_pair's_order": {"agree": 208, "disagree": 3, "too_close_to_tell": 20}, "mean_difference": 0.0727, "mean_absolute_difference_as_percent_of_the_mean_size": 29.8, "mean_absolute_difference_in_changes_between_members_as_percent_of_their_mean_size": 18.9}}}]}